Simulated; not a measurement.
{"material": "P6₃/mmc Lu(0001) on Pa-3 RuTe₂(111)", "family": "metals on semiconductors and insulators", "design": {"substrate": "RuTe2", "film": "Lu", "fit": 1}, "method": "One abrupt interface between two stoichiometric slabs in vacuum, at 0 K, with the film strained to the substrate. Indices are on the axes of each space group's standard setting. Each crystal was relaxed beforehand in r²SCAN+rVV10 in VASP. The learned potential PET-MAD ranked its faces and endings, and with D3 chose the arrangement, and but for magnetic metals and some other magnets set the film's thinning and inner displacements and each slab's far face, which DFT holds as they are. r²SCAN+rVV10 in our DFT code (PAW, 480 eV, dipole correction) relaxed up to 6 Å on each side of the interface, and the same atoms of each slab alone, for up to three pairs of endings. The values are those of the pair with the highest work of separation less the cost of its two cuts, which is the potential's less what the bare slabs gain in DFT. Band edges are those of the unstrained bulk crystals in HSE06, plus any spin–orbit shift from r²SCAN in VASP, lined up by the atoms' potentials in each slab's middle, and followed to the interface along any field there.", "check_against_measurements": {"summary": "The barriers were compared with published measurements on 249 pairs, whatever face was measured and with a pair's two barriers related by its measured gap, and were 0.45 eV off for electrons and 0.53 for holes (root mean square), with the largest misses on wide gaps. Their differences between two substrates under one metal beat predicting none, though for electrons only narrowly without the gaps of over 5 eV, but those between two metals on one substrate didn't: they were 0.44 eV off against 0.38, though 70% of those measured at 0.2 eV or more had the right sign. The works were compared with those of 62 pairs, mostly from liquid drops on ceramics or glass and then raised by 28% (the median by which the solid metals' calculated surface energies exceed their liquids' measured surface tensions), and were 0.76 J/m² too high on average, most of all on nitrides, SiC and diamond, and their differences were worse than predicting none (1.04 against 0.54 J/m²). The dipole is unchecked. Where two metals' barriers were calculated to differ by 0.65 eV or more, the measured difference was typically a third of that, so a ranking of metals is the calculation's, and may not hold in real contacts. The 25 electron barriers that were calculated at 0.6 eV or less, with 1.5 eV or more for holes, were 0.5 eV too low on average. About a fifth of the library was added after this comparison: most of its magnets, ordered alloys and semimetals, every crystal of over 24 atoms, and those with Pr, Nd or a noble gas. Eleven electron barriers with those metals, seven of them Cr's, were then 0.77 eV off, or 0.43 without Cr on BN, which was 2.2 eV too low. Three more were stopped unfinished.", "properties": {"electron barrier": {"bar": "missed, with an error in a change of substrate of 0.63 eV, against a bar of 0.40 and 1.31 for predicting no change", "least_change_taken_as_resolved": "0.65 eV"}, "hole barrier": {"bar": "missed, with an error in a change of substrate of 0.80 eV, against a bar of 0.40 and 1.71 for predicting no change", "least_change_taken_as_resolved": "0.8 eV"}}, "failed": {"a barrier's change between two metals on one substrate": "an error of 0.44 eV, against a bar of 0.40 and 0.38 for predicting no change", "work of separation": "an error in a change of 1.04 J/m², against a bar of 0.45 and 0.54 for predicting no change"}}, "known_limit": "Against measurements of liquid metals on crystals with a gap, this method's works of separation did worse than predicting no change. They are those of ideal, clean faces, and can be many times the measured ones, above all on diamond, SiC and nitrides. Where our DFT code holds a lanthanide's 4f shell in the core, it uses pslibrary's PAW files with an added f projector. That projector was set by agreement with VASP, so a repeat in VASP isn't wholly independent.", "warnings": ["The 4f electrons of Lu are held in the core, as for a trivalent atom, by pslibrary's PAW files with an added f projector that was set by agreement with VASP.", "Nothing tests how far the two crystals would react in time, or whether this interface could be grown. Other faces, endings or oxygen contents can give very different values."], "caution": "Some of these results are doubtful; see the notes after them.", "substrate": {"formula": "RuTe2", "space_group": "Pa-3", "lattice_lengths_A": [6.417, 6.417, 6.417], "face": "(111)", "cells_in_the_ending": 1, "outer_planes_before_relaxing": "Te₃, Te at 0.9 Å, Ru₄ at 1.4 Å, Te at 1.8 Å", "on_the_relaxed_bare_face": "each element's outermost atom lies at a depth of 0.0 Å for Te and 1.2 Å for Ru", "hse06_gap_eV": 0.7, "r2scan_rvv10_gap_without_spin_orbit_coupling_eV": 0.26, "spin_orbit_coupling_included": true, "bare_ionisation_energy_eV": 5.89, "bare_electron_affinity_eV": 5.19}, "film": {"formula": "Lu", "space_group": "P6_3/mmc", "lattice_lengths_A": [3.5, 3.5, 5.46], "face": "(0001)", "cells_in_the_ending": 1, "outer_planes_before_relaxing": "Lu, Lu at 2.7 Å", "note": "The lattice lengths are the unstrained crystal's, and the bare levels the strained film's.", "bare_work_function_eV": 3.73}, "fit": "7 cells of Lu(0001) on 1 of RuTe₂(111), with [1-540] along [10-1], in 71.3 Å² and 107 atoms; the film is strained by −2.0% and −2.0% in the plane and +1.3% along its normal", "values": {"electron_barrier_eV": -0.34, "hole_barrier_eV": 1.04, "work_of_separation_J_per_m2": 3.11, "shortest_distance_across_A": 2.81, "interface_dipole_eV": -1.12}, "standard_errors": {"electron_barrier_eV": 0.34, "hole_barrier_eV": 0.34, "interface_dipole_eV": 0.34}, "definitions": {"electron_barrier_eV": "The substrate's conduction edge less the Fermi level.", "hole_barrier_eV": "The Fermi level less the substrate's valence edge.", "work_of_separation_J_per_m2": "The energy to part the interface into two relaxed slabs, with the film still strained.", "shortest_distance_across_A": "The shortest distance between an atom of the substrate and one of the film.", "interface_dipole_eV": "How far joining raises the film's levels against the substrate's, from where a common vacuum level puts them.", "standard_errors": "Rough allowances for tied endings, a field in a slab, charge in r²SCAN's bands or a semimetal's gap on the k-mesh. They aren't statistical, and leave out the method's own error."}, "search": ["the learned potential PET-MAD, with D3's dispersion, relaxed 64 placings of 2 pairs of endings, and has a work of separation of 2.96 J/m² for this one", "RuTe₂ ends, before relaxing and in one cell of its face, in Te₃, Te at 0.9 Å, Ru₄ at 1.4 Å, Te at 1.8 Å", "Lu ends, before relaxing and in one cell of its face, in Lu, Lu at 2.7 Å"], "other_endings": ["in the same DFT with RuTe₂ ending in Te, Te₂ at 0.9 Å, Te at 1.9 Å, Ru₄ at 2.3 Å (the cut goes through a plane of Te₃, and leaves it partly filled, with Te), which ranks 0.06 J/m² behind: electron barrier −0.34 eV, hole barrier 1.04 eV, dipole −1.12 eV and work of separation 3.11 J/m², with a bare ionisation energy of 5.89 eV for RuTe₂ and Lu–Te nearest across (its joined cell's furthest atom, of Te, moved 2.71 Å; less sure, for charge in r²SCAN's own bands, a negative barrier, states deep in a bare slab's gap, a rearranged joined cell and a rearranged bare slab)", "another pair of endings ties with the first, in this ranking or in the potential's alone, so its values could have come first"], "bonding": "shortest distance across 2.81 Å (Lu–Te, the film's atom first); contacts within 1.17 times their covalent radii and 0.7 Å of both atoms' shortest: Lu–Te 18.2 per nm² at 2.81–3.15 Å, Lu–Ru 8.4 per nm² at 3.33–3.57 Å", "structure": {"cell_A": [[9.075, 0.0, 0.0], [-4.537, 7.859, 0.0], [0.0, 0.0, 48.0]], "symbols": "Te Te Te Te Ru Ru Ru Ru Te Te Te Te Te Te Te Te Ru Ru Ru Ru Te Te Te Te Te Te Te Te Ru Ru Ru Ru Te Te Te Te Te Te Te Te Ru Ru Ru Ru Te Te Te Te Te Te Te Te Ru Ru Ru Ru Te Te Te Te Te Te Te Te Ru Ru Ru Ru Te Te Te Te Lu Lu Lu Lu Lu Lu Lu Lu Lu Lu Lu Lu Lu Lu Lu Lu Lu Lu Lu Lu Lu Lu Lu Lu Lu Lu Lu Lu Lu Lu Lu Lu Lu Lu Lu", "substrate_atoms": 72, "positions_from_the_learned_potential_A": [[4.0, 4.99, 7.16], [2.75, 0.97, 7.15], [6.86, 1.88, 7.16], [0.0, 5.24, 7.87], [4.54, 2.62, 8.38], [0.04, 2.59, 8.46], [2.27, 6.61, 8.46], [-2.31, 6.52, 8.46], [-4.53, 7.86, 8.89], [5.63, 0.66, 9.77], [5.69, 4.55, 9.76], [2.29, 2.65, 9.76], [-1.19, 7.17, 10.68], [-1.07, 3.24, 10.68], [2.27, 5.31, 10.67], [0.0, 0.0, 11.68], [0.0, 5.24, 12.07], [4.54, 5.24, 12.07], [2.27, 1.31, 12.07], [6.81, 1.31, 12.07], [4.54, 2.62, 12.52], [1.15, 3.28, 13.46], [1.12, 7.21, 13.46], [-2.27, 5.22, 13.46], [7.92, 1.96, 14.4], [3.42, 5.88, 14.4], [2.27, 0.02, 14.4], [4.54, 2.62, 15.34], [0.0, 0.0, 15.78], [4.54, 0.0, 15.78], [-2.27, 3.93, 15.78], [2.27, 3.93, 15.78], [0.0, 5.24, 16.22], [-3.39, 5.9, 17.16], [1.12, 1.97, 17.16], [2.27, 7.84, 17.16], [3.39, 4.57, 18.1], [3.42, 0.65, 18.1], [6.81, 2.64, 18.1], [0.0, 5.24, 19.04], [4.54, 2.62, 19.48], [0.0, 2.62, 19.48], [2.27, 6.55, 19.48], [-2.27, 6.55, 19.48], [0.0, 0.0, 19.93], [5.69, 0.66, 20.87], [5.66, 4.59, 20.87], [2.27, 2.6, 20.87], [-1.15, 7.19, 21.81], [-1.12, 3.26, 21.81], [2.27, 5.26, 21.81], [0.0, 0.0, 22.75], [-0.0, 5.24, 23.2], [4.54, 5.22, 23.19], [2.28, 1.32, 23.19], [6.8, 1.31, 23.19], [4.54, 2.62, 23.57], [1.2, 3.32, 24.59], [1.06, 7.23, 24.6], [-2.26, 5.16, 24.59], [-1.11, 1.97, 25.48], [3.39, 5.91, 25.48], [-2.28, 7.84, 25.48], [4.54, 2.62, 26.45], [9.07, 0.0, 26.85], [4.45, 0.01, 26.91], [6.83, 3.85, 26.9], [2.33, 3.99, 26.9], [-0.0, 5.24, 27.55], [5.56, 5.75, 28.05], [1.32, 1.94, 28.05], [6.74, 0.16, 28.04], [3.89, 6.02, 40.85], [0.0, 0.02, 38.18], [3.89, 6.0, 35.43], [-0.0, 0.0, 32.73], [3.62, 6.12, 30.04], [1.3, 3.77, 40.85], [1.95, 5.63, 38.18], [1.3, 3.75, 35.43], [1.9, 5.68, 32.79], [1.39, 3.92, 30.06], [0.65, 7.14, 40.85], [5.84, 1.14, 38.18], [0.65, 7.12, 35.43], [5.85, 1.21, 32.6], [0.45, 7.09, 30.07], [7.78, 1.52, 40.85], [-0.65, 3.38, 38.18], [7.78, 1.51, 35.43], [-0.57, 3.38, 32.78], [8.03, 1.66, 30.04], [-1.94, 4.89, 40.85], [-1.3, 6.75, 38.18], [-1.94, 4.88, 35.43], [-1.33, 6.67, 32.79], [-1.83, 4.7, 30.06], [1.95, 0.4, 40.85], [2.59, 2.26, 38.18], [1.95, 0.39, 35.43], [2.66, 2.2, 32.6], [1.96, 0.08, 30.05], [4.54, 2.65, 40.85], [5.19, 4.51, 38.18], [4.54, 2.63, 35.43], [5.11, 4.47, 32.6], [4.54, 2.62, 29.39]], "relaxed_positions_A": [[4.0, 4.99, 7.16], [2.75, 0.97, 7.15], [6.86, 1.88, 7.16], [0.0, 5.24, 7.87], [4.54, 2.62, 8.38], [0.04, 2.59, 8.46], [2.27, 6.61, 8.46], [-2.31, 6.52, 8.46], [-4.53, 7.86, 8.89], [5.63, 0.66, 9.77], [5.69, 4.55, 9.76], [2.29, 2.65, 9.76], [-1.19, 7.17, 10.68], [-1.07, 3.24, 10.68], [2.27, 5.31, 10.67], [0.0, 0.0, 11.68], [0.0, 5.24, 12.07], [4.54, 5.24, 12.07], [2.27, 1.31, 12.07], [6.81, 1.31, 12.07], [4.54, 2.62, 12.52], [1.15, 3.28, 13.46], [1.12, 7.21, 13.46], [-2.27, 5.22, 13.46], [7.92, 1.96, 14.4], [3.42, 5.88, 14.4], [2.27, 0.02, 14.4], [4.54, 2.62, 15.34], [0.0, 0.0, 15.78], [4.54, 0.0, 15.78], [-2.27, 3.93, 15.78], [2.27, 3.93, 15.78], [0.0, 5.24, 16.22], [-3.39, 5.9, 17.16], [1.12, 1.97, 17.16], [2.27, 7.84, 17.16], [3.39, 4.57, 18.1], [3.42, 0.65, 18.1], [6.81, 2.64, 18.1], [0.0, 5.24, 19.04], [4.54, 2.62, 19.48], [0.0, 2.62, 19.48], [2.27, 6.55, 19.48], [-2.27, 6.55, 19.48], [0.0, 0.0, 19.93], [5.69, 0.66, 20.87], [5.66, 4.59, 20.87], [2.27, 2.6, 20.87], [-1.15, 7.19, 21.81], [-1.12, 3.26, 21.81], [2.27, 5.26, 21.81], [0.0, 0.0, 22.75], [0.0, 5.24, 23.19], [4.54, 5.24, 23.19], [2.27, 1.31, 23.19], [6.81, 1.31, 23.19], [4.54, 2.62, 23.58], [1.19, 3.33, 24.59], [1.06, 7.23, 24.59], [-2.25, 5.16, 24.59], [-1.12, 1.97, 25.49], [3.39, 5.9, 25.49], [-2.27, 7.84, 25.49], [4.54, 2.62, 26.43], [9.07, -0.0, 26.9], [4.44, 0.02, 26.92], [6.84, 3.83, 26.91], [2.34, 4.0, 26.92], [0.0, 5.24, 27.59], [5.57, 5.73, 28.05], [1.34, 1.94, 28.05], [6.72, 0.2, 28.05], [3.89, 6.0, 40.92], [-0.0, 0.0, 38.25], [3.89, 5.99, 35.5], [-0.01, 0.01, 32.74], [3.61, 6.14, 30.01], [1.29, 3.76, 40.92], [1.94, 5.62, 38.25], [1.3, 3.74, 35.5], [1.91, 5.69, 32.84], [1.36, 3.9, 30.1], [0.64, 7.13, 40.92], [5.83, 1.13, 38.25], [0.65, 7.11, 35.5], [5.85, 1.23, 32.68], [0.49, 7.07, 30.1], [7.78, 1.51, 40.92], [-0.65, 3.37, 38.25], [7.78, 1.5, 35.5], [-0.59, 3.38, 32.84], [8.06, 1.67, 30.03], [-1.95, 4.88, 40.92], [-1.3, 6.74, 38.25], [-1.95, 4.86, 35.5], [-1.34, 6.7, 32.85], [-1.83, 4.74, 30.1], [1.94, 0.39, 40.92], [2.59, 2.25, 38.25], [1.94, 0.37, 35.5], [2.63, 2.2, 32.69], [1.95, 0.06, 30.04], [4.53, 2.63, 40.92], [5.18, 4.49, 38.25], [4.54, 2.62, 35.5], [5.09, 4.49, 32.68], [4.54, 2.63, 29.35]], "largest_force_eV_per_A": 0.031}, "notes_on_the_results": {"warnings": ["Alone, the slab of RuTe₂ has states deep in its gap, as a face that isn't fully reconstructed does. Its bare levels, the dipole and the work may therefore be far from a real surface's, and so may the line-up where the crystals hardly bond.", "The Fermi level has reached r²SCAN's own conduction band, whose carriers hold it back, so the barriers are less sure. The edges are read just behind the relaxed atoms.", "A negative barrier's size isn't reliable, since the edges were corrected after the charge had settled, and the k-mesh misses the band's extremum. It means that there is little or no barrier, and that the other is about the gap."]}, "run_times": ["structure search with the learned potential PET-MAD and D3 (107 atoms): 243 s on 16 vCPUs (AMD EPYC).", "r²SCAN+rVV10 potentials and edges of a bulk crystal in our DFT code (12 atoms): 9 s on 16 vCPUs (AMD EPYC).", "HSE06 band edges of a bulk crystal in our DFT code (12 atoms): 16 s on 16 vCPUs (Intel Xeon).", "r²SCAN+rVV10 relaxation of a slab in our DFT code, 3 runs (35 to 107 atoms): 207 to 2,704 s each on 16 vCPUs (Intel Xeon).", "r²SCAN+rVV10 single point of a slab in our DFT code, 3 runs (35 to 107 atoms): 92 to 4,854 s each on 16 vCPUs (Intel Xeon).", "r²SCAN+rVV10 relaxation of a slab in our DFT code, 2 runs (72 atoms): 90 to 104 s each on 16 vCPUs (AMD EPYC, Intel Xeon).", "r²SCAN+rVV10 single point of a slab in our DFT code, 2 runs (72 atoms): 130 to 218 s each on 16 vCPUs (Intel Xeon)."]}